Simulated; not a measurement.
{"film": "amorphous In–Zn oxide (In:Zn = 2:1)", "defect": "an added N₂ molecule", "series": "N₂ molecules in amorphous In–Zn oxide (In:Zn = 2:1), from site to site", "method": "Plane-wave PAW DFT in our DFT code, at the one k-point (¼, ¼, ¼) and at the film's own fixed lattice. r²SCAN found the structures, with the middle of a smooth cutoff at 330 eV in the searches and then at 540 eV. HSE06, DD-PBE0 and HISS are single points at those structures, at 510 eV. DD-PBE0 has 1/ε∞ = 0.246 of exact exchange, by the film's calculated ε∞, and HISS is a double range-separated hybrid. An even number of electrons was relaxed without spin, and then tested for a lower magnetic state in r²SCAN, but not in the hybrids. \"HSE06, relaxed\" is no single point, but has each structure converged again in HSE06. At each charge DFT relaxed starting structures about the site. Where a first round of those gave a form of the wanted sort, with an even number of electrons, a learned potential proposed more. The lowest form of that sort was taken, which needn't be the lowest in the cell. Where hops were searched, it then settled, step by step, into any lower minimum that it reaches with its charge kept, either over less than 0.2 eV or, if that minimum is no hop away, by a way no higher than its lowest hop. The film wasn't annealed about it. Only whole, neutral N₂ was searched. The first starts lay within about 3.5 Å of the chosen O, and were followed wherever they relaxed to. No dispersion correction was added, which would lower a molecule's energy in the film. Its turning and rattling are treated as harmonic vibrations, which is crude in a wide void. A formation energy counts from the free molecule at rest. The edges are from a 2×2×2 mesh through Γ. Electrons that spread over more than a quarter of the atoms are the band's, and give no value. Atoms' charges and spins, lengths and harmonic wavenumbers are r²SCAN's, the last with all but the defect's own atoms held. A free energy adds the ideal gases, those atoms' modes and an O₂'s spin states, less the chosen O's three modes for each O of the film that those atoms include or replace, and no other change in the film's vibrations or edges. To see whether the glass itself had relaxed, each of r²SCAN's forms was undone and relaxed, which can miss a gain. A form one hop away wasn't, and may include one. It's the end of a hop that was recorded, and others may end lower. In, Ga and Zn count as bonded to O, F or N within 2.65, 2.35 and 2.5 Å, and to Cl within 0.35 more. Two anions are bonded within 2.1 Å, or 2.3 with Cl. A metal's count of O leaves out an added O₂. Its bond to O is broken or made if it passes that length by 0.15 Å on both sides. Coordinates are in Å from the middle of the defect's anions, or from the O that has most of a lone hole, as are a form's distances to the chosen site and to other forms. The film's change leaves out any atom that is added or taken out, with its bonds.", "film's_making": "The film is modelled by 8 cubic, periodic and stoichiometric cells of 168 atoms, with no surface and no hydrogen of their own. A learned potential cooled each from a melt, at 30 K/ps from 1,900 to 700 K, at no pressure. Most compositions were cooled more slowly, but those like this one then tend to crystallise. r²SCAN relaxed the cells to zero pressure, though a cube keeps a shear stress of about 1 GPa, and aged them: it put a vacancy (neutral, and +2) or a proton at each O, or a hydride beside each metal atom, relaxed, undid that and relaxed again, and kept any form that was over 0.04 eV lower with no O–O or metal–metal bond. A wider search can still find lower ones. A sputtered or ALD film isn't made so, and its structure may differ.", "known_errors": "At 30 sites of ten such defects in three compositions, r²SCAN's search was repeated with up to twice the starts and other random shakes. Of their 55 forms, 51 kept their energy within 0.05 eV. The other four differed by 0.3 to 0.5 eV (20 to 35% of r²SCAN's mean gap), two each way, so a search can miss a lower form. In cells four times as large, relaxed again in r²SCAN at the lower cutoff and with no new search, 55 formation energies moved by 0.13 eV, and 39 levels by 0.12 (root mean squares; both about 9% of that gap). Those of charged added O, of two holes and of two trapped electrons moved by up to 0.5. At the same structures, 16 r²SCAN levels differed in VASP by 0.04 eV, and 47 formation energies by 0.08 (root mean squares; 3 and 6% of that gap).", "lab_check": "No energy or level of this defect in an amorphous film was compared with a measurement, so those and their trends with composition are unchecked.", "cell": {"atoms": "In48 Zn24 O96", "side_Å": 13.03, "film's_density_g/cm³": 6.48}, "site": "cell 3, site 95, an O that was chosen beside its cell's widest void", "cell's_gap_eV": {"r²SCAN": 0.89, "HSE06": 1.87, "DD-PBE0": 2.52, "HISS": 2.75, "HSE06, relaxed": 1.94}, "charges": [{"charge": "0", "starting_structures": "27", "it_is": "an N₂ molecule", "bonds": ["N–N at 1.095 Å"], "its_anions": [{"atom": "N", "its_metals_(and_how_many_O_each_has)": "Zn at 2.35 Å (4 O)", "Bader_charge_e": -0.05}, {"atom": "N", "its_metals_(and_how_many_O_each_has)": "Zn at 2.23 Å (4 O)", "Bader_charge_e": -0.07}], "from_the_chosen_site_Å": 2.34, "film's_change": {"furthest_move": "Zn by 0.50 Å", "bonds_made": "1 Zn–O"}, "atoms_within_3.5_Å_xyz": "N -0.14 -0.50 0.16; N 0.14 0.50 -0.16; Zn 2.03 1.61 0.22; O -2.23 -0.45 -1.30; O 1.14 -1.79 -1.79; Zn -0.40 -2.02 1.94; O 0.87 2.13 1.77; O -2.02 0.68 2.01; Zn 2.28 -1.93 -0.14; O 2.99 -0.09 0.24; In -1.29 2.46 1.29; In -3.00 -0.61 0.63; O 0.67 -0.76 3.03; O 2.06 1.70 -1.77; O -1.71 2.66 -0.75; In -1.10 -1.81 -2.51; O 1.14 -2.88 1.12; In 1.75 -0.09 -2.94; O -0.26 -0.06 -3.44", "its_own_atoms'_wavenumbers_cm⁻¹": [2357, 274, 230, 191, 164, 154], "formation_energy_eV": {"r²SCAN": 1.16, "HSE06": 1.58, "DD-PBE0": 1.56, "HISS": 1.42, "HSE06, relaxed": 1.56}, "to_add_for_a_free_energy_eV": {"against": "1 bar of N₂", "100 °C": 0.61}}], "note_on_the_runs": "A run of rough relaxations has up to four, with the time of all and the steps of the longest.", "run_times": ["rough r²SCAN relaxations of a search, in our DFT code, 9 runs (168 to 170 atoms): 55 to 1,137 s each on 4 vCPUs (AMD EPYC, Intel Xeon).", "relaxations with a learned potential, and not DFT (170 atoms): 8 s on one shared H100.", "r²SCAN relaxation and single point, in our DFT code, 2 runs (168 to 170 atoms): 217 to 403 s each on 8 vCPUs (AMD EPYC, Intel Xeon).", "single points in HSE06, DD-PBE0, HISS, with the search for lower states, in our DFT code (170 atoms): 42 s on one H100.", "HSE06 relaxation and single point, in our DFT code (170 atoms): 25 s on one H100.", "r²SCAN force constants by finite differences, in our DFT code, 2 runs (168 to 170 atoms): 247 to 1,532 s each on 8 vCPUs (AMD EPYC, Intel Xeon).", "the molecule N₂ in each method, with its modes, in our DFT code (2 atoms): 221 s on 8 vCPUs (AMD EPYC 9755).", "single points in HSE06, DD-PBE0, HISS, with the search for lower states, in our DFT code (168 atoms): 38 s on one H200.", "HSE06 relaxation and single point, in our DFT code (168 atoms): 24 s on one H200.", "single points in r²SCAN, HSE06, DD-PBE0, HISS, with the search for lower states, in our DFT code (168 atoms): 136 s on one H200.", "single points in HSE06, with the search for lower states, in our DFT code (168 atoms): 44 s on one H200."]}